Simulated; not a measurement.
{"material": "P-6m2 TaN(10-10) on I-42d CuBS₂(110)", "family": "metals on semiconductors and insulators", "design": {"substrate": "CuBS2", "film": "TaN P-6m2", "fit": 1}, "method": "One abrupt interface between two stoichiometric slabs in vacuum, at 0 K, with the film strained to the substrate. Each crystal was relaxed beforehand in r²SCAN+rVV10 in VASP. The learned potential PET-MAD ranked its faces and endings, and with D3 chose the arrangement, and but for a ferromagnet set the film's thinning and inner displacements and each slab's far face, which DFT holds as they are. r²SCAN+rVV10 in our DFT code (PAW, 480 eV, dipole correction) relaxed up to 6 Å on each side of the interface, and the same atoms of each slab alone, for up to three pairs of endings. The values are those of the pair with the highest work of separation less what its two cuts cost in the potential. Band edges are those of the unstrained bulk crystals in HSE06, plus any spin–orbit shift from r²SCAN in VASP, lined up by the atoms' potentials in each slab's middle, and followed to the interface along any field there.", "check_against_measurements": {"summary": "The barriers were compared with published measurements on 249 pairs, whatever face was measured and with a pair's two barriers related by its measured gap, and were 0.45 eV off for electrons and 0.53 for holes (root mean square), with the largest misses on wide gaps. Their differences between two substrates under one metal beat predicting none, though for electrons only narrowly without the gaps of over 5 eV, but those between two metals on one substrate didn't: they were 0.44 eV off against 0.38, though 70% of those measured at 0.2 eV or more had the right sign. The works were compared with those of 62 pairs, mostly from liquid drops on ceramics or glass and then raised by 28% (the median by which the solid metals' calculated surface energies exceed their liquids' measured surface tensions), and were 0.76 J/m² too high on average, most of all on nitrides, SiC and diamond, and their differences were worse than predicting none (1.04 against 0.54 J/m²). The dipole is unchecked. Where two metals' barriers were calculated to differ by 0.65 eV or more, the measured difference was typically a third of that, so a ranking of metals is the calculation's, and may not hold in real contacts. The 25 electron barriers that were calculated at 0.6 eV or less, with 1.5 eV or more for holes, were 0.5 eV too low on average. About a fifth of the library was added after this comparison: most of its magnets, ordered alloys and semimetals, every crystal of over 24 atoms, and those with Pr, Nd or a noble gas. Eleven electron barriers with those metals, seven of them Cr's, were then 0.77 eV off, or 0.43 without Cr on BN, which was 2.2 eV too low. Three more were stopped unfinished.", "properties": {"electron barrier": {"bar": "missed, with an error in a change of substrate of 0.63 eV, against a bar of 0.40 and 1.31 for predicting no change", "least_change_taken_as_resolved": "0.65 eV"}, "hole barrier": {"bar": "missed, with an error in a change of substrate of 0.80 eV, against a bar of 0.40 and 1.71 for predicting no change", "least_change_taken_as_resolved": "0.8 eV"}}, "failed": {"a barrier's change between two metals on one substrate": "an error of 0.44 eV, against a bar of 0.40 and 0.38 for predicting no change", "work of separation": "an error in a change of 1.04 J/m², against a bar of 0.45 and 0.54 for predicting no change"}}, "known_limit": "Against measurements of liquid metals on crystals with a gap, this method's works of separation did worse than predicting no change. They are those of ideal, clean faces, and can be many times the measured ones, above all on diamond, SiC and nitrides. Our DFT code often warns that a k-mesh, which is shifted off Γ, lacks the crystal's symmetry. For 107 bulk crystals with that warning, the HSE06 gaps were within 0.1 eV of VASP's. Its effect on the slabs is untested.", "warnings": ["Nothing tests whether the two crystals would react, or whether this interface could be grown. Other faces, endings or oxygen contents can give very different values."], "caution": "Some of these results are doubtful; see the notes after them.", "substrate": {"formula": "CuBS2", "space_group": "I-42d", "lattice_lengths_A": [4.974, 4.974, 9.012], "face": "(110)", "cells_in_the_ending": 1, "outer_planes_before_relaxing": "CuBS, S at 0.4 Å, CuBS at 1.9 Å, S at 2.1 Å", "hse06_gap_eV": 2.74, "spin_orbit_coupling_included": true, "bare_ionisation_energy_eV": 6.03, "bare_electron_affinity_eV": 3.29}, "film": {"formula": "TaN", "space_group": "P-6m2", "lattice_lengths_A": [2.931, 2.931, 2.881], "face": "(10-10)", "cells_in_the_ending": 1, "outer_planes_before_relaxing": "N, Ta at 0.8 Å, N at 2.5 Å", "bare_work_function_eV": 5.54}, "fit": "8 cells of TaN(10-10) on 2 of CuBS₂(110), with [1-210] along [1-11], in 63.4 Å² and 168 atoms; the film is strained by −2.4% and −3.9% in the plane and +1.4% along its normal", "values": {"electron_barrier_eV": 2.05, "hole_barrier_eV": 0.69, "work_of_separation_J_per_m2": 0.38, "shortest_distance_across_A": 1.48, "interface_dipole_eV": 0.2}, "standard_errors": {"electron_barrier_eV": 0.2, "hole_barrier_eV": 0.2}, "definitions": {"electron_barrier_eV": "The substrate's conduction edge less the Fermi level.", "hole_barrier_eV": "The Fermi level less the substrate's valence edge.", "work_of_separation_J_per_m2": "The energy to part the interface into two relaxed slabs, with the film still strained.", "shortest_distance_across_A": "The shortest distance between an atom of the substrate and one of the film.", "interface_dipole_eV": "How far joining raises the film's levels against the substrate's, from where a common vacuum level puts them.", "standard_errors": "Rough allowances for tied endings, a field in a slab or charge in r²SCAN's bands. They aren't statistical, and leave out the method's own error."}, "search": ["the learned potential PET-MAD, with D3's dispersion, relaxed 32 placings, and has a work of separation of 0.40 J/m² for this one", "CuBS₂ ends, before relaxing and in one cell of its face, in CuBS, S at 0.4 Å, CuBS at 1.9 Å, S at 2.1 Å", "TaN ends, before relaxing and in one cell of its face, in N, Ta at 0.8 Å, N at 2.5 Å"], "other_endings": [], "bonding": "shortest distance across 1.48 Å (N–B, the film's atom first); contacts within 1.17 times their covalent radii and 0.7 Å of both atoms' shortest: N–B 1.6 per nm² at 1.48 Å, N–Cu 3.2 per nm² at 1.97–2.07 Å, Ta–S 1.6 per nm² at 3.15 Å", "structure": {"cell_A": [[5.716, 0.0, 0.0], [-2.775, 11.091, 0.0], [0.0, 0.0, 44.8]], "symbols": "S Cu B S S Cu B S S Cu B S S Cu B S S Cu B S S Cu B S S Cu B S S Cu B S S Cu B S S Cu B S S Cu B S S Cu B S S Cu B S S Cu B S S Cu B S S Cu B S S Cu B S S Cu B S S Cu B S S Cu B S S Cu B S S Cu B S Ta N Ta N Ta N Ta N Ta N Ta N Ta N Ta N Ta N Ta N Ta N Ta N Ta N Ta N Ta N Ta N Ta N Ta N Ta N Ta N Ta N Ta N Ta N Ta N Ta N Ta N Ta N Ta N Ta N Ta N Ta N Ta N Ta N Ta N Ta N Ta N Ta N Ta N Ta N Ta N", "substrate_atoms": 88, "positions_from_the_learned_potential_A": [[1.77, 0.6, 6.65], [2.41, 2.56, 7.44], [-2.36, 11.0, 7.58], [4.42, 3.59, 7.28], [4.9, 0.78, 8.68], [2.65, 0.03, 8.68], [-0.67, 2.72, 8.88], [1.16, 3.33, 9.1], [4.03, 3.3, 10.45], [2.94, 11.07, 10.65], [2.17, 2.78, 10.65], [2.09, 0.84, 10.8], [1.39, 3.61, 12.21], [-0.69, 2.77, 12.4], [2.86, -0.0, 12.4], [4.71, 0.55, 12.58], [1.86, 0.55, 13.97], [2.16, 2.77, 14.16], [0.0, 0.0, 14.16], [4.25, 3.61, 14.34], [4.94, 0.84, 15.73], [2.86, 0.0, 15.91], [-0.69, 2.77, 15.91], [1.16, 3.32, 16.1], [4.02, 3.32, 17.49], [0.0, 0.0, 17.67], [2.16, 2.77, 17.67], [2.08, 0.84, 17.86], [1.39, 3.61, 19.25], [-0.69, 2.77, 19.43], [2.86, -0.0, 19.43], [4.71, 0.55, 19.62], [1.84, 0.56, 20.97], [2.15, 2.77, 21.2], [2.93, 11.05, 21.2], [4.23, 3.61, 21.33], [4.99, 0.81, 22.79], [1.54, 5.7, 22.97], [5.02, 2.75, 22.88], [1.1, 3.46, 23.11], [3.97, 3.19, 24.4], [5.64, 0.02, 25.14], [2.28, 2.44, 24.07], [2.02, 0.86, 24.8], [0.38, 6.14, 6.65], [1.02, 8.1, 7.44], [-0.97, 5.46, 7.58], [3.03, 9.14, 7.28], [3.51, 6.33, 8.68], [1.27, 5.57, 8.68], [-2.05, 8.27, 8.88], [-0.23, 8.87, 9.1], [2.64, 8.84, 10.45], [4.33, 5.52, 10.65], [0.78, 8.32, 10.65], [0.7, 6.39, 10.8], [0.0, 9.16, 12.21], [-2.08, 8.32, 12.4], [1.47, 5.55, 12.4], [3.33, 6.09, 12.58], [0.47, 6.09, 13.97], [0.78, 8.32, 14.16], [-1.39, 5.55, 14.16], [2.86, 9.16, 14.34], [3.56, 6.39, 15.73], [1.47, 5.55, 15.91], [-2.08, 8.32, 15.91], [-0.23, 8.86, 16.1], [2.63, 8.86, 17.49], [-1.39, 5.55, 17.67], [0.78, 8.32, 17.67], [0.7, 6.39, 17.86], [0.0, 9.16, 19.25], [-2.08, 8.32, 19.43], [1.47, 5.55, 19.43], [3.33, 6.09, 19.62], [0.48, 6.1, 21.0], [0.74, 8.33, 21.18], [-1.38, 5.55, 21.22], [2.84, 9.14, 21.38], [3.67, 6.38, 22.86], [2.84, 0.05, 22.9], [-1.92, 8.36, 22.92], [-0.18, 8.93, 23.09], [3.01, 8.88, 24.62], [4.36, 5.38, 25.06], [1.91, 7.76, 25.52], [0.79, 6.51, 24.92], [0.53, 3.71, 38.15], [-0.89, 5.09, 37.26], [-0.9, 3.71, 35.57], [3.4, 5.09, 34.7], [0.53, 3.71, 33.0], [-0.88, 5.09, 32.13], [-0.89, 3.71, 30.44], [3.41, 5.09, 29.57], [3.39, 3.69, 27.84], [-0.92, 5.08, 27.06], [3.39, 3.71, 38.15], [1.97, 5.09, 37.26], [1.96, 3.71, 35.57], [0.54, 5.09, 34.7], [3.39, 3.71, 33.0], [1.98, 5.09, 32.13], [1.96, 3.71, 30.44], [0.54, 5.1, 29.55], [0.54, 3.7, 27.83], [2.0, 5.06, 27.18], [0.55, 6.48, 38.15], [-0.86, 7.86, 37.26], [-0.88, 6.48, 35.57], [3.42, 7.86, 34.7], [0.56, 6.48, 33.0], [-0.86, 7.87, 32.13], [-0.87, 6.48, 30.41], [3.42, 7.87, 29.55], [3.43, 6.46, 27.83], [-0.87, 7.87, 27.17], [3.41, 6.48, 38.15], [1.99, 7.86, 37.26], [1.98, 6.48, 35.57], [0.56, 7.86, 34.7], [3.41, 6.48, 33.0], [2.0, 7.87, 32.13], [1.98, 6.48, 30.41], [0.57, 7.86, 29.54], [0.55, 6.46, 27.72], [2.0, 7.88, 27.0], [0.57, 9.25, 38.15], [-0.84, 10.64, 37.26], [-0.85, 9.25, 35.57], [-2.27, 10.64, 34.7], [0.58, 9.25, 33.0], [-0.84, 10.64, 32.13], [-0.85, 9.25, 30.42], [-2.28, 10.63, 29.57], [-2.25, 9.27, 27.8], [-0.84, 10.63, 27.23], [-2.28, 9.25, 38.15], [2.01, 10.64, 37.26], [2.0, 9.25, 35.57], [0.58, 10.64, 34.7], [-2.28, 9.25, 33.0], [2.02, 10.64, 32.13], [2.01, 9.25, 30.42], [0.6, 10.64, 29.56], [0.55, 9.26, 27.83], [2.03, 10.66, 27.06], [3.37, 0.93, 38.15], [1.95, 2.32, 37.26], [1.94, 0.93, 35.57], [0.52, 2.32, 34.7], [3.37, 0.93, 33.0], [1.96, 2.32, 32.13], [1.95, 0.93, 30.44], [0.52, 2.32, 29.6], [0.52, 0.95, 27.84], [1.95, 2.34, 27.22], [0.51, 0.93, 38.15], [4.81, 2.32, 37.26], [4.8, 0.93, 35.57], [3.38, 2.32, 34.7], [0.51, 0.93, 33.0], [4.81, 2.32, 32.13], [4.8, 0.93, 30.43], [3.39, 2.31, 29.58], [3.37, 0.94, 27.78], [4.82, 2.32, 27.19]], "relaxed_positions_A": [[1.77, 0.6, 6.65], [2.41, 2.56, 7.44], [-2.36, 11.0, 7.58], [4.42, 3.59, 7.28], [4.9, 0.78, 8.68], [2.65, 0.03, 8.68], [-0.67, 2.72, 8.88], [1.16, 3.33, 9.1], [4.03, 3.3, 10.45], [2.94, 11.07, 10.65], [2.17, 2.78, 10.65], [2.09, 0.84, 10.8], [1.39, 3.61, 12.21], [-0.69, 2.77, 12.4], [2.86, 0.0, 12.4], [4.71, 0.55, 12.58], [1.86, 0.55, 13.97], [2.16, 2.77, 14.16], [0.0, 0.0, 14.16], [4.25, 3.61, 14.34], [4.94, 0.84, 15.73], [2.86, 0.0, 15.91], [-0.69, 2.77, 15.91], [1.16, 3.32, 16.1], [4.02, 3.32, 17.49], [0.0, 0.0, 17.67], [2.16, 2.77, 17.67], [2.08, 0.84, 17.86], [1.39, 3.61, 19.25], [-0.69, 2.77, 19.43], [2.86, 0.0, 19.43], [4.71, 0.55, 19.62], [1.85, 0.56, 20.99], [2.17, 2.77, 21.18], [2.92, 11.06, 21.21], [4.25, 3.61, 21.33], [5.0, 0.81, 22.79], [1.56, 5.67, 22.96], [5.05, 2.75, 22.87], [1.14, 3.44, 23.1], [4.02, 3.17, 24.42], [5.72, -0.13, 25.37], [2.31, 2.42, 24.1], [2.02, 0.87, 24.9], [0.38, 6.14, 6.65], [1.02, 8.1, 7.44], [-0.97, 5.46, 7.58], [3.03, 9.14, 7.28], [3.51, 6.33, 8.68], [1.27, 5.57, 8.68], [-2.05, 8.27, 8.88], [-0.23, 8.87, 9.1], [2.64, 8.84, 10.45], [4.33, 5.52, 10.65], [0.78, 8.32, 10.65], [0.7, 6.39, 10.8], [0.0, 9.16, 12.21], [-2.08, 8.32, 12.4], [1.47, 5.55, 12.4], [3.33, 6.09, 12.58], [0.47, 6.09, 13.97], [0.78, 8.32, 14.16], [-1.39, 5.55, 14.16], [2.86, 9.16, 14.34], [3.56, 6.39, 15.73], [1.47, 5.55, 15.91], [-2.08, 8.32, 15.91], [-0.23, 8.86, 16.1], [2.63, 8.86, 17.49], [-1.39, 5.55, 17.67], [0.78, 8.32, 17.67], [0.7, 6.39, 17.86], [0.0, 9.16, 19.25], [-2.08, 8.32, 19.43], [1.47, 5.55, 19.43], [3.33, 6.09, 19.62], [0.48, 6.1, 21.0], [0.73, 8.33, 21.19], [-1.38, 5.55, 21.21], [2.83, 9.14, 21.37], [3.68, 6.37, 22.83], [2.83, 0.1, 22.97], [-1.96, 8.33, 22.91], [-0.22, 8.97, 23.05], [2.98, 8.81, 24.64], [4.68, 5.17, 25.31], [1.86, 7.71, 25.59], [0.69, 6.63, 24.77], [0.49, 3.72, 38.28], [-0.93, 5.1, 37.39], [-0.94, 3.72, 35.7], [3.35, 5.1, 34.83], [0.49, 3.72, 33.13], [-0.93, 5.1, 32.27], [-0.94, 3.72, 30.56], [3.36, 5.11, 29.69], [3.34, 3.7, 27.97], [-0.96, 5.11, 27.27], [3.34, 3.72, 38.28], [1.92, 5.1, 37.39], [1.91, 3.72, 35.7], [0.49, 5.1, 34.83], [3.35, 3.72, 33.13], [1.93, 5.1, 32.27], [1.92, 3.72, 30.56], [0.5, 5.11, 29.68], [0.49, 3.71, 27.96], [1.93, 5.09, 27.3], [0.51, 6.49, 38.28], [-0.91, 7.87, 37.39], [-0.92, 6.49, 35.7], [3.37, 7.87, 34.83], [0.51, 6.49, 33.13], [-0.91, 7.87, 32.27], [-0.92, 6.49, 30.54], [3.37, 7.88, 29.66], [3.38, 6.47, 27.95], [-0.91, 7.88, 27.31], [3.36, 6.49, 38.28], [1.95, 7.87, 37.39], [1.93, 6.49, 35.7], [0.52, 7.87, 34.83], [3.37, 6.49, 33.13], [1.95, 7.87, 32.27], [1.93, 6.49, 30.54], [0.53, 7.87, 29.65], [0.5, 6.47, 27.92], [1.94, 7.86, 27.06], [0.53, 9.26, 38.28], [-0.89, 10.65, 37.39], [-0.9, 9.26, 35.7], [-2.32, 10.65, 34.83], [0.53, 9.26, 33.13], [-0.89, 10.65, 32.27], [-0.9, 9.26, 30.54], [-2.32, 10.64, 29.68], [-2.31, 9.27, 27.93], [-0.89, 10.62, 27.36], [-2.33, 9.26, 38.28], [1.97, 10.65, 37.39], [1.96, 9.26, 35.7], [0.54, 10.65, 34.83], [-2.33, 9.26, 33.13], [1.97, 10.65, 32.27], [1.96, 9.26, 30.54], [0.55, 10.64, 29.67], [0.51, 9.27, 27.93], [1.99, 10.67, 27.18], [3.32, 0.94, 38.28], [1.9, 2.33, 37.39], [1.89, 0.94, 35.7], [0.47, 2.33, 34.83], [3.32, 0.94, 33.13], [1.91, 2.33, 32.27], [1.9, 0.94, 30.55], [0.48, 2.33, 29.71], [0.46, 0.96, 27.96], [1.9, 2.35, 27.36], [0.46, 0.94, 38.28], [4.76, 2.33, 37.39], [4.75, 0.94, 35.7], [3.33, 2.33, 34.83], [0.47, 0.94, 33.13], [4.77, 2.33, 32.27], [4.76, 0.94, 30.55], [3.34, 2.33, 29.7], [3.33, 0.96, 27.92], [4.77, 2.34, 27.33]], "largest_force_eV_per_A": 0.055}, "notes_on_the_results": {"warnings": ["The Fermi level has reached r²SCAN's own valence band, whose carriers hold it back, so the barriers are less sure. The edges are read just behind the relaxed atoms.", "The interface has rearranged, moving an atom of B in CuBS₂ by 1.5 Å. The work includes that, and another search could end elsewhere."]}, "run_times": ["structure search with the learned potential PET-MAD and D3 (168 atoms): 443 s on 16 vCPUs (AMD EPYC).", "r²SCAN+rVV10 potentials and edges of a bulk crystal in our DFT code (8 atoms): 5 s on 16 vCPUs (AMD EPYC).", "HSE06 band edges of a bulk crystal in our DFT code (8 atoms): 9 s on 16 vCPUs (AMD EPYC).", "r²SCAN+rVV10 relaxation of a slab in our DFT code, 3 runs (80 to 168 atoms): 65 to 635 s each on 16 vCPUs (AMD EPYC).", "r²SCAN+rVV10 single point of a slab in our DFT code (168 atoms): 314 s on 60 vCPUs (AMD EPYC).", "r²SCAN+rVV10 single point of a slab in our DFT code, 2 runs (80 to 88 atoms): 78 to 92 s each on 16 vCPUs (AMD EPYC, Intel Xeon)."]}